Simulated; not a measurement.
{"material": "P6₃/mmc Re(0001) on Fd-3m Lu₂Sn₂O₇(110)", "family": "metals on semiconductors and insulators", "design": {"substrate": "Lu2Sn2O7", "film": "Re", "fit": 1}, "method": "One abrupt interface between two stoichiometric slabs in vacuum, at 0 K, with the film strained to the substrate. Indices are on the axes of each space group's standard setting. Each crystal was relaxed beforehand in r²SCAN+rVV10 in VASP. The learned potential PET-MAD ranked its faces and endings, and with D3 chose the arrangement, and but for magnetic metals and some other magnets set the film's thinning and inner displacements and each slab's far face, which DFT holds as they are. r²SCAN+rVV10 in our DFT code (PAW, 480 eV, dipole correction) relaxed up to 6 Å on each side of the interface, and the same atoms of each slab alone, for up to three pairs of endings. The values are those of the pair with the highest work of separation less the cost of its two cuts, which is the potential's less what the bare slabs gain in DFT. Band edges are those of the unstrained bulk crystals in HSE06, plus any spin–orbit shift from r²SCAN in VASP, lined up by the atoms' potentials in each slab's middle, and followed to the interface along any field there.", "check_against_measurements": {"summary": "The barriers were compared with published measurements on 249 pairs, whatever face was measured and with a pair's two barriers related by its measured gap, and were 0.45 eV off for electrons and 0.53 for holes (root mean square), with the largest misses on wide gaps. Their differences between two substrates under one metal beat predicting none, though for electrons only narrowly without the gaps of over 5 eV, but those between two metals on one substrate didn't: they were 0.44 eV off against 0.38, though 70% of those measured at 0.2 eV or more had the right sign. The works were compared with those of 62 pairs, mostly from liquid drops on ceramics or glass and then raised by 28% (the median by which the solid metals' calculated surface energies exceed their liquids' measured surface tensions), and were 0.76 J/m² too high on average, most of all on nitrides, SiC and diamond, and their differences were worse than predicting none (1.04 against 0.54 J/m²). The dipole is unchecked. Where two metals' barriers were calculated to differ by 0.65 eV or more, the measured difference was typically a third of that, so a ranking of metals is the calculation's, and may not hold in real contacts. The 25 electron barriers that were calculated at 0.6 eV or less, with 1.5 eV or more for holes, were 0.5 eV too low on average. About a fifth of the library was added after this comparison: most of its magnets, ordered alloys and semimetals, every crystal of over 24 atoms, and those with Pr, Nd or a noble gas. Eleven electron barriers with those metals, seven of them Cr's, were then 0.77 eV off, or 0.43 without Cr on BN, which was 2.2 eV too low. Three more were stopped unfinished.", "properties": {"electron barrier": {"bar": "missed, with an error in a change of substrate of 0.63 eV, against a bar of 0.40 and 1.31 for predicting no change", "least_change_taken_as_resolved": "0.65 eV"}, "hole barrier": {"bar": "missed, with an error in a change of substrate of 0.80 eV, against a bar of 0.40 and 1.71 for predicting no change", "least_change_taken_as_resolved": "0.8 eV"}}, "failed": {"a barrier's change between two metals on one substrate": "an error of 0.44 eV, against a bar of 0.40 and 0.38 for predicting no change", "work of separation": "an error in a change of 1.04 J/m², against a bar of 0.45 and 0.54 for predicting no change"}}, "known_limit": "Against measurements of liquid metals on crystals with a gap, this method's works of separation did worse than predicting no change. They are those of ideal, clean faces, and can be many times the measured ones, above all on diamond, SiC and nitrides. Where our DFT code holds a lanthanide's 4f shell in the core, it uses pslibrary's PAW files with an added f projector. That projector was set by agreement with VASP, so a repeat in VASP isn't wholly independent.", "warnings": ["The 4f electrons of Lu are held in the core, as for a trivalent atom, by pslibrary's PAW files with an added f projector that was set by agreement with VASP.", "Nothing tests how far the two crystals would react in time, or whether this interface could be grown. Other faces, endings or oxygen contents can give very different values."], "caution": "Some of these results are doubtful; see the notes after them.", "substrate": {"formula": "Lu2Sn2O7", "space_group": "Fd-3m", "lattice_lengths_A": [10.24, 10.24, 10.24], "face": "(110)", "cells_in_the_ending": 1, "outer_planes_before_relaxing": "LuSnO₂, O₂ at 0.5 Å, Lu₂Sn₂O₆ at 2.0 Å (the cut goes through a plane of Lu₂Sn₂O₄, and leaves it partly filled, with LuSnO₂)", "on_the_relaxed_bare_face": "each element's outermost atom lies at a depth of 0.0 Å for O, 0.1 Å for Sn and 0.3 Å for Lu", "hse06_gap_eV": 4.45, "r2scan_rvv10_gap_without_spin_orbit_coupling_eV": 3.46, "spin_orbit_coupling_included": true, "bare_ionisation_energy_eV": 7.24, "bare_electron_affinity_eV": 2.79}, "film": {"formula": "Re", "space_group": "P6_3/mmc", "lattice_lengths_A": [2.751, 2.751, 4.448], "face": "(0001)", "cells_in_the_ending": 1, "outer_planes_before_relaxing": "Re, Re at 2.2 Å", "note": "The lattice lengths are the unstrained crystal's, and the bare levels the strained film's.", "bare_work_function_eV": 4.93}, "fit": "11 cells of Re(0001) on 1 of Lu₂Sn₂O₇(110), with [5-4-10] along [1-10], in 74.1 Å² and 176 atoms; the film is strained by +4.7% and −1.8% in the plane and −0.9% along its normal", "values": {"electron_barrier_eV": 0.8, "hole_barrier_eV": 3.65, "work_of_separation_J_per_m2": 1.44, "shortest_distance_across_A": 2.07, "interface_dipole_eV": 1.34}, "standard_errors": {}, "definitions": {"electron_barrier_eV": "The substrate's conduction edge less the Fermi level.", "hole_barrier_eV": "The Fermi level less the substrate's valence edge.", "work_of_separation_J_per_m2": "The energy to part the interface into two relaxed slabs, with the film still strained.", "shortest_distance_across_A": "The shortest distance between an atom of the substrate and one of the film.", "interface_dipole_eV": "How far joining raises the film's levels against the substrate's, from where a common vacuum level puts them."}, "search": ["the learned potential PET-MAD, with D3's dispersion, relaxed 32 placings, and has a work of separation of 1.58 J/m² for this one", "Lu₂Sn₂O₇ ends, before relaxing and in one cell of its face, in LuSnO₂, O₂ at 0.5 Å, Lu₂Sn₂O₆ at 2.0 Å (the cut goes through a plane of Lu₂Sn₂O₄, and leaves it partly filled, with LuSnO₂)", "Re ends, before relaxing and in one cell of its face, in Re, Re at 2.2 Å"], "other_endings": [], "bonding": "shortest distance across 2.07 Å (Re–O, the film's atom first); contacts within 1.17 times their covalent radii and 0.7 Å of both atoms' shortest: Re–O 5.4 per nm² at 2.07–2.14 Å, Re–Sn 2.7 per nm² at 2.58–2.87 Å, Re–Lu 1.3 per nm² at 2.80 Å", "structure": {"cell_A": [[7.241, 0.0, 0.0], [0.0, 10.24, 0.0], [0.0, 0.0, 44.8]], "symbols": "O O Lu Sn O O Lu Lu Sn Sn O O O O O O O O O O Lu Lu Sn Sn O O O O Lu Lu Sn Sn O O O O O O O O O O Lu Lu Sn Sn O O O O Lu Lu Sn Sn O O O O O O O O O O Lu Lu Sn Sn O O O O Lu Lu Sn Sn O O O O O O O O O O Lu Lu Sn Sn O O O O Lu Lu Sn Sn O O O O O O O O Lu Sn O O Re Re Re Re Re Re Re Re Re Re Re Re Re Re Re Re Re Re Re Re Re Re Re Re Re Re Re Re Re Re Re Re Re Re Re Re Re Re Re Re Re Re Re Re Re Re Re Re Re Re Re Re Re Re Re Re Re Re Re Re Re Re Re Re Re Re", "substrate_atoms": 110, "positions_from_the_learned_potential_A": [[5.52, 7.59, 6.7], [1.72, 7.59, 6.7], [3.62, 8.93, 7.01], [7.24, 8.69, 6.9], [1.47, 10.15, 7.04], [5.76, 10.15, 7.04], [1.82, 6.45, 8.71], [5.42, 6.45, 8.71], [1.73, 1.21, 8.56], [5.51, 1.21, 8.56], [3.62, 7.94, 8.8], [7.24, 5.31, 8.76], [7.24, 2.2, 8.49], [3.62, 0.84, 8.05], [7.24, 8.06, 8.77], [3.62, 5.1, 8.55], [1.66, 0.01, 10.19], [2.06, 2.61, 10.01], [5.17, 2.61, 10.01], [5.58, 0.01, 10.19], [7.24, 3.9, 10.32], [3.62, 8.85, 10.71], [0.0, 9.01, 10.51], [3.62, 3.92, 10.24], [5.68, 7.73, 10.82], [5.18, 5.11, 10.75], [2.05, 5.11, 10.75], [1.56, 7.73, 10.82], [5.41, 1.36, 12.27], [1.83, 1.36, 12.26], [5.45, 6.37, 12.31], [1.79, 6.37, 12.31], [7.24, 2.58, 12.24], [3.62, 0.04, 12.34], [3.62, 7.31, 12.34], [7.24, 5.46, 12.32], [3.62, 2.96, 12.2], [0.0, 9.95, 12.29], [5.19, 5.12, 13.87], [5.67, 7.68, 13.87], [1.57, 7.68, 13.87], [2.05, 5.12, 13.87], [3.62, 8.96, 14.11], [0.0, 3.84, 14.11], [3.62, 3.84, 14.11], [0.0, 8.96, 14.11], [2.05, 2.56, 14.35], [1.57, 0.0, 14.35], [5.67, 10.24, 14.35], [5.19, 2.56, 14.35], [1.81, 6.4, 15.92], [5.43, 6.4, 15.92], [1.81, 1.28, 15.92], [5.43, 1.28, 15.92], [3.62, 7.68, 15.92], [0.0, 5.12, 15.92], [0.0, 2.22, 15.92], [3.62, 0.34, 15.92], [0.0, 8.02, 15.92], [3.62, 4.78, 15.92], [1.57, 0.0, 17.49], [2.05, 2.56, 17.49], [5.19, 2.56, 17.49], [5.67, 0.0, 17.49], [0.0, 3.84, 17.73], [3.62, 8.96, 17.73], [0.0, 8.96, 17.73], [3.62, 3.84, 17.73], [5.67, 7.68, 17.97], [5.19, 5.12, 17.97], [2.05, 5.12, 17.97], [1.57, 7.68, 17.97], [5.42, 1.33, 19.52], [1.82, 1.32, 19.5], [5.45, 6.38, 19.49], [1.79, 6.38, 19.52], [7.24, 2.56, 19.57], [3.62, 0.02, 19.52], [3.62, 7.31, 19.53], [0.0, 5.45, 19.56], [3.64, 2.93, 19.63], [0.01, 9.91, 19.6], [5.17, 5.11, 21.06], [5.71, 7.69, 21.01], [1.55, 7.68, 21.11], [2.09, 5.08, 21.05], [3.64, 8.84, 21.17], [0.03, 3.91, 21.41], [3.62, 3.84, 21.53], [7.24, 8.99, 21.41], [2.0, 2.6, 21.75], [1.67, 10.19, 21.75], [5.59, 10.22, 21.76], [5.23, 2.6, 21.8], [1.89, 6.34, 23.1], [5.4, 6.33, 22.92], [1.71, 1.29, 23.26], [5.51, 1.27, 23.32], [3.75, 7.86, 23.05], [0.02, 5.26, 23.04], [7.24, 2.23, 23.52], [3.59, 1.01, 23.82], [7.08, 8.0, 23.2], [3.64, 4.99, 23.25], [1.5, 10.07, 24.69], [5.69, 10.15, 24.84], [3.51, 9.11, 24.76], [0.07, 8.67, 25.02], [4.78, 7.53, 25.95], [1.97, 7.34, 25.05], [6.14, 1.99, 38.1], [5.08, 3.22, 36.01], [6.15, 1.99, 33.77], [5.08, 3.22, 31.58], [6.14, 1.98, 29.3], [5.12, 3.28, 27.21], [0.87, 3.85, 38.1], [7.06, 5.09, 36.01], [0.88, 3.85, 33.77], [7.06, 5.09, 31.59], [0.9, 3.83, 29.36], [7.11, 5.05, 27.3], [3.51, 2.92, 38.1], [2.45, 4.16, 36.01], [3.52, 2.92, 33.77], [2.45, 4.16, 31.59], [3.52, 2.95, 29.34], [2.46, 4.13, 27.2], [0.22, 6.65, 38.1], [6.4, 7.88, 36.01], [0.23, 6.64, 33.77], [6.41, 7.89, 31.58], [0.25, 6.63, 29.36], [6.42, 7.78, 27.26], [2.85, 5.71, 38.1], [1.79, 6.95, 36.01], [2.86, 5.71, 33.77], [1.8, 6.94, 31.59], [2.84, 5.73, 29.27], [1.79, 6.97, 27.09], [5.48, 4.78, 38.1], [4.42, 6.02, 36.01], [5.49, 4.78, 33.77], [4.41, 5.99, 31.61], [5.5, 4.78, 29.36], [4.41, 5.92, 27.21], [6.8, 9.44, 38.1], [5.74, 0.43, 36.01], [6.81, 9.43, 33.77], [5.75, 0.43, 31.59], [6.79, 9.46, 29.26], [5.71, 0.43, 27.09], [2.19, 8.51, 38.1], [1.13, 9.74, 36.01], [2.2, 8.5, 33.77], [1.12, 9.75, 31.58], [2.16, 8.5, 29.35], [1.23, 9.89, 27.26], [4.82, 7.58, 38.1], [3.77, 8.81, 36.01], [4.83, 7.57, 33.77], [3.75, 8.82, 31.57], [4.86, 7.51, 29.48], [3.85, 8.71, 27.46], [1.53, 1.06, 38.1], [0.47, 2.29, 36.01], [1.54, 1.05, 33.77], [0.45, 2.3, 31.59], [1.53, 1.07, 29.38], [0.45, 2.31, 27.26], [4.17, 0.13, 38.1], [3.11, 1.36, 36.01], [4.18, 0.12, 33.77], [3.1, 1.37, 31.59], [4.18, 0.17, 29.38], [3.17, 1.42, 27.29]], "relaxed_positions_A": [[5.52, 7.59, 6.7], [1.72, 7.59, 6.7], [3.62, 8.93, 7.01], [7.24, 8.69, 6.9], [1.47, 10.15, 7.04], [5.76, 10.15, 7.04], [1.82, 6.45, 8.71], [5.42, 6.45, 8.71], [1.73, 1.21, 8.56], [5.51, 1.21, 8.56], [3.62, 7.94, 8.8], [7.24, 5.31, 8.76], [7.24, 2.2, 8.49], [3.62, 0.84, 8.05], [7.24, 8.06, 8.77], [3.62, 5.1, 8.55], [1.66, 0.01, 10.19], [2.06, 2.61, 10.01], [5.17, 2.61, 10.01], [5.58, 0.01, 10.19], [7.24, 3.9, 10.32], [3.62, 8.85, 10.71], [0.0, 9.01, 10.51], [3.62, 3.92, 10.24], [5.68, 7.73, 10.82], [5.18, 5.11, 10.75], [2.05, 5.11, 10.75], [1.56, 7.73, 10.82], [5.41, 1.36, 12.27], [1.83, 1.36, 12.26], [5.45, 6.37, 12.31], [1.79, 6.37, 12.31], [7.24, 2.58, 12.24], [3.62, 0.04, 12.34], [3.62, 7.31, 12.34], [7.24, 5.46, 12.32], [3.62, 2.96, 12.2], [0.0, 9.95, 12.29], [5.19, 5.12, 13.87], [5.67, 7.68, 13.87], [1.57, 7.68, 13.87], [2.05, 5.12, 13.87], [3.62, 8.96, 14.11], [0.0, 3.84, 14.11], [3.62, 3.84, 14.11], [0.0, 8.96, 14.11], [2.05, 2.56, 14.35], [1.57, 0.0, 14.35], [5.67, 10.24, 14.35], [5.19, 2.56, 14.35], [1.81, 6.4, 15.92], [5.43, 6.4, 15.92], [1.81, 1.28, 15.92], [5.43, 1.28, 15.92], [3.62, 7.68, 15.92], [0.0, 5.12, 15.92], [0.0, 2.22, 15.92], [3.62, 0.34, 15.92], [0.0, 8.02, 15.92], [3.62, 4.78, 15.92], [1.57, 0.0, 17.49], [2.05, 2.56, 17.49], [5.19, 2.56, 17.49], [5.67, 0.0, 17.49], [0.0, 3.84, 17.73], [3.62, 8.96, 17.73], [0.0, 8.96, 17.73], [3.62, 3.84, 17.73], [5.67, 7.68, 17.97], [5.19, 5.12, 17.97], [2.05, 5.12, 17.97], [1.57, 7.68, 17.97], [5.42, 1.33, 19.55], [1.82, 1.32, 19.52], [5.45, 6.38, 19.49], [1.79, 6.38, 19.53], [7.24, 2.55, 19.53], [3.62, 0.03, 19.48], [3.62, 7.33, 19.51], [0.0, 5.44, 19.5], [3.64, 2.91, 19.6], [0.01, 9.92, 19.57], [5.19, 5.1, 21.03], [5.71, 7.69, 20.99], [1.56, 7.69, 21.1], [2.08, 5.08, 21.03], [3.63, 8.85, 21.13], [0.03, 3.86, 21.42], [3.63, 3.85, 21.5], [7.24, 8.99, 21.39], [2.01, 2.6, 21.67], [1.68, 10.23, 21.62], [5.57, 10.23, 21.64], [5.22, 2.59, 21.71], [1.89, 6.36, 23.07], [5.42, 6.34, 22.86], [1.72, 1.29, 23.19], [5.5, 1.25, 23.25], [3.75, 7.86, 22.98], [0.03, 5.29, 22.93], [7.23, 2.23, 23.3], [3.59, 0.94, 23.7], [7.08, 7.97, 23.16], [3.65, 5.03, 23.18], [1.5, 10.01, 24.5], [5.67, 10.06, 24.67], [3.5, 9.08, 24.69], [0.05, 8.7, 25.0], [4.72, 7.59, 26.01], [1.96, 7.35, 25.0], [6.11, 2.04, 38.13], [5.05, 3.27, 36.04], [6.12, 2.04, 33.8], [5.1, 3.27, 31.67], [6.13, 2.05, 29.33], [5.06, 3.31, 27.26], [0.85, 3.9, 38.13], [7.03, 5.14, 36.04], [0.86, 3.9, 33.8], [7.09, 5.14, 31.64], [0.87, 3.89, 29.38], [7.09, 5.07, 27.3], [3.48, 2.97, 38.13], [2.42, 4.2, 36.04], [3.49, 2.97, 33.8], [2.47, 4.22, 31.64], [3.5, 2.98, 29.36], [2.43, 4.19, 27.27], [0.19, 6.69, 38.13], [6.37, 7.93, 36.04], [0.2, 6.69, 33.8], [6.43, 7.94, 31.63], [0.23, 6.67, 29.34], [6.42, 7.89, 27.29], [2.82, 5.76, 38.13], [1.76, 7.0, 36.04], [2.83, 5.76, 33.8], [1.81, 6.99, 31.67], [2.82, 5.79, 29.32], [1.75, 7.04, 27.07], [5.45, 4.83, 38.13], [4.4, 6.07, 36.04], [5.46, 4.83, 33.8], [4.44, 6.04, 31.66], [5.5, 4.81, 29.4], [4.39, 5.98, 27.26], [6.77, 9.49, 38.13], [5.71, 0.48, 36.04], [6.78, 9.48, 33.8], [5.77, 0.48, 31.66], [6.76, 9.5, 29.33], [5.7, 0.47, 27.2], [2.16, 8.56, 38.13], [1.1, 9.79, 36.04], [2.17, 8.55, 33.8], [1.15, 9.79, 31.65], [2.13, 8.54, 29.41], [1.18, 9.9, 27.34], [4.8, 7.63, 38.13], [3.74, 8.86, 36.04], [4.81, 7.62, 33.8], [3.8, 8.87, 31.63], [4.84, 7.56, 29.46], [3.76, 8.8, 27.46], [1.5, 1.11, 38.13], [0.45, 2.34, 36.04], [1.51, 1.1, 33.8], [0.49, 2.34, 31.67], [1.51, 1.13, 29.41], [0.45, 2.34, 27.29], [4.14, 0.18, 38.13], [3.08, 1.41, 36.04], [4.15, 0.17, 33.8], [3.13, 1.43, 31.66], [4.17, 0.2, 29.42], [3.13, 1.41, 27.33]], "largest_force_eV_per_A": 0.062}, "notes_on_the_results": {"warnings": ["Lu₂Sn₂O₇'s bare levels, and so the dipole, are those of its partly filled plane, and may be far from a real surface's. So may the line-up, where the crystals hardly bond.", "The joined cell has rearranged, moving an atom of O in Lu₂Sn₂O₇ by 1.2 Å, and another search could end elsewhere.", "The crystals have begun to react or mix, and the values include that. These atoms have lost at least half of their shortest bonds to their own crystal, and are bonded to the other: 1 O of Lu₂Sn₂O₇ (from Sn to Re)."]}, "run_times": ["structure search with the learned potential PET-MAD and D3 (176 atoms): 864 s on 16 vCPUs (AMD EPYC).", "r²SCAN+rVV10 potentials and edges of a bulk crystal in our DFT code (22 atoms): 13 s on 16 vCPUs (Intel Xeon).", "HSE06 band edges of a bulk crystal in our DFT code (22 atoms): 126 s on 60 vCPUs (AMD EPYC).", "r²SCAN+rVV10 relaxation of a slab in our DFT code, 3 runs (110 to 176 atoms): 331 to 3,902 s each on 16 vCPUs (AMD EPYC, Intel Xeon).", "r²SCAN+rVV10 single point of a slab in our DFT code (176 atoms): 1,262 s on 60 vCPUs (Intel Xeon).", "r²SCAN+rVV10 single point of a slab in our DFT code (110 atoms): 408 s on 16 vCPUs (AMD EPYC).", "r²SCAN+rVV10 relaxation of a slab in our DFT code (66 atoms): 62 s on 16 vCPUs (AMD EPYC).", "r²SCAN+rVV10 single point of a slab in our DFT code (66 atoms): 97 s on 16 vCPUs (AMD EPYC)."]}